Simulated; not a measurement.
{"formula": "OsOCl3", "space_group": "P4_2/mnm", "property": "magnetic ground state among collinear orders", "method": {"name": "r²SCAN+rVV10", "program": "dft", "known_error": "On insulators without a U in our tests, it told rightly whether a magnet has a net moment or is an antiferromagnet in 124 of 135, missed measured ordered moments by 0.4 μB on average, and gave an order to 9 of 22 that really have none. Its competing phases and elements may have used any of our builds. Put on one zero, their energies agreed within 0.13 meV per atom in nine of ten, but about one magnetic run in fifty ended in another state."}, "notes": ["The moments are spins alone, and a site's is that within a sphere whose radius is about 0.4 of its atom's shortest bond. That holds only a third to three quarters of a 4d or 5d ion's spin.", "A label such as Cl2 counts that element's sites, in the structure's order.", "The values with spin–orbit coupling rest on a further run, with no atom moved and the spins started along c. All the others leave it out.", "Without a U, the gap in r²SCAN+rVV10 of a compound with moments on an open d shell can be several times too narrow.", "The magnetic orders were compared without spin–orbit coupling, which is strong on Os, and can change which is lowest."], "caution": "Some of these results are doubtful; see the notes after them.", "values": {"magnetic_order": "antiferromagnetic", "kind_of_order_is_decided_in_this_method": true, "net_moment_μB_per_formula_unit": 0.0, "site_moments_μB": {"Os": [0.82, -0.82], "Cl2": [0.13, -0.13]}, "with_spin_orbit": {"sizes_of_spin_moments_μB": {"Os": 0.72}}, "without_it_on_the_same_k_points": {"sizes_of_spin_moments_μB": {"Os": 0.84}}, "list_of_orders": [{"order": "the ground state's order (spins opposed in 2/3 of the Os–Os pairs at 3.66 Å and half at 6.18 Å)", "energy_meV_per_magnetic_atom": -45}, {"order": "spins opposed in all of the Os–Os pairs at 3.66 Å and half at 6.18 Å", "energy_meV_per_magnetic_atom": -42}, {"order": "parallel spins (0.3 μB on Os)", "energy_meV_per_magnetic_atom": 0}, {"order": "spins opposed in 1/3 of the Os–Os pairs at 3.66 Å and half at 6.18 Å (0.3 μB on Os)", "energy_meV_per_magnetic_atom": 1.3}]}, "structure": {"cell": {"a": 10.562, "c": 3.703}, "sites": [["Os", "4f", 0.1225, 0.1225, 0], ["O", "4g", 0.3812, 0.6188, 0], ["Cl", "4g", 0.1084, 0.8916, 0], ["Cl", "8i", 0.1099, 0.3355, 0]], "relaxed_in": "r²SCAN+rVV10", "starting_structure": "a guess, made by putting other elements into another crystal's structure, and relaxing or resizing it with learned potentials"}, "ground_state": {"method": "r²SCAN+rVV10", "program": "dft", "energy_above_hull_meV_per_atom": 0}, "notes_on_the_results": {"notes": ["By their coarse meshes of k-points, the list's energies can be several meV off.", "Spins are parallel out to 3.66 Å, and opposed in all of the Os–Os pairs at 3.70 Å and in all at 5.21 Å. The spins form (001) layers 1.9 Å apart, two up and two down. The pairs that O bridges at over 140° are Os–O–Os at 3.70 Å (177°), all opposed.", "This is the lowest state found from ten collinear starts. The list's distances and energies, per Os, are from rougher runs with fewer k-points, on the structure relaxed from parallel spins. With the two compared states relaxed and with the full k-points, this state lies 74 meV per Os below parallel spins. The list leaves out further states, from +2.6 up. In the list, the states at 0 and +1.3 are metals.", "In its magnetic order, a distortion shifts atoms by up to 0.03 Å, which is averaged out in the structure that is given.", "The ground state's band edges weren't searched for again with spin–orbit coupling, so its gap with that may be too wide."]}}